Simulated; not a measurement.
{"film": "amorphous In–Si oxide (In:Si = 14:1)", "defect": "one H in an oxygen vacancy", "series": "Single H atoms in oxygen vacancies in amorphous In–Si oxide (In:Si = 14:1), from site to site", "method": "Plane-wave PAW DFT in our DFT code, at the one k-point (¼, ¼, ¼) and at the film's own fixed lattice. r²SCAN found the structures, with the middle of a smooth cutoff at 330 eV in the searches and then at 540 eV. HSE06, DD-PBE0 and HISS are single points at those structures, at 510 eV. DD-PBE0 has 1/ε∞ = 0.252 of exact exchange, by the film's calculated ε∞, and HISS is a double range-separated hybrid. An even number of electrons was relaxed without spin, and then tested for a lower magnetic state in r²SCAN, but in the hybrids only at saddles with a narrow gap. \"HSE06, relaxed\" is no single point, but has each structure converged again in HSE06. At each charge DFT relaxed starting structures about the site, and for a full shell that stayed there a learned potential proposed more. The lowest form at the site was taken, which needn't be the lowest in the cell. Where hops were searched, it then settled, step by step, into any lower minimum that it reaches with its electrons kept, either over less than 0.2 eV or, if that minimum is no hop away, by a way no higher than its lowest hop. Values are for the settled form unless they say otherwise. Only forms with the H on metal were searched, and a hydroxyl beside trapped electrons may lie lower, as one did by 1.1 eV in r²SCAN in a cell of amorphous SnO₂. Further electrons count as the defect's if a metal within 4.2 Å of the H has a good share of them, so their trap may be a new bond beside it. Some starts at −1 moved metals, an O or the H by 1 to 3 Å to make room for one, and how fast such a form arises is unknown. The learned potential followed up only the first round of those starts, and only where that gave a new or lower form. A hop moves an O or H by over 1.5 Å to another site, or changes what an H is bonded to. It keeps any trapped electrons at every minimum and saddle on its way, and in r²SCAN has a barrier back of at least 0.15 eV. Its barrier is r²SCAN's highest saddle over the start, with no zero-point energy or correction for images. Where it has several, those within 0.1 eV of that one were tested too, and some lower ones, as where its prefactor is large. Its rate adds the waiting time over any of them that lengthens the wait by a quarter or more in some method. An untested one may still be the slowest. A rate is along that one way, and counts no time in any minimum but the start. A hop's end may fall further. A single hop may be undone, so these aren't the activation energies of diffusion. Climbing-image nudged elastic bands (NEBs) ran towards the likeliest neighbouring minima. A saddle was sought at each hump, and any that converged was relaxed down both sides, until saddles, or NEBs with no hump, joined the two ends, or a few rounds had run. The lowest hops found are given, with each sort of end in turn. Rates are from harmonic transition-state theory with quantum modes and no thermal expansion, times Skodje and Truhlar's tunnelling factor for a parabolic barrier. A prefactor is one saddle's rate divided by exp(−barrier/kT), so it includes the zero-point energy, which the barrier leaves out. Every method's rate has r²SCAN's prefactor, in which any other mode within 15 cm⁻¹ of zero counts as 15. The modes are the whole cell's, at the lower cutoff. Structures and charges are r²SCAN's. A metal counts as bonded to O and to H within 2.65 and 2.45 Å for In and 2.15 and 1.95 Å for Si. A bond to O is broken or made if it passes that by 0.15 Å on both sides. Coordinates are in Å from the O, the vacant site, the H or the middle of two H.", "film's_making": "The film is modelled by 6 cubic and periodic cells of 152 atoms, with no surface and no hydrogen of their own. They're fully oxidised (In at +3, Si at +4), so no cation dopes them, and they have no carriers. A learned potential cooled each from a melt, at 30 K/ps from 1,900 to 700 K, at no pressure. Its cations began mixed at random, and cells so small can't show whether they would separate. 1 more of this film's cells was dropped for beginning to crystallise. r²SCAN relaxed the cells to zero pressure, though a cube keeps a shear stress, mostly of 1 to 2 GPa, and aged them: it put a vacancy (neutral, and +2) or a proton at each O, or a hydride beside each metal atom, relaxed, undid that and relaxed again, and kept forms that were over 0.04 eV lower with no O–O or metal–metal bond. A wider search can still find lower ones. A sputtered or ALD film isn't made so, and its structure may differ.", "known_errors": "A random sample of defects was repeated, across some tens of amorphous oxides of In or Sn with various other cations. At the same structures, 55 r²SCAN barriers differed in VASP by 0.04 eV (root mean square; 5% of their mean). Against the RPA at the same structures, 227 barriers differed by 14% of their mean in r²SCAN, 8% in HSE06, 7% in DD-PBE0 and 18% in HISS (root mean squares). On average r²SCAN's were 7% lower, and HISS's 7% higher. The following tests are of the same methods in amorphous In–Ga–Zn oxides, and not in this film. At 34 sites r²SCAN's search was repeated with twice the effort and another seed. Of their 50 lowest barriers, 37 stayed within 0.05 eV. The rest moved by a median of 24%, and three several-fold, mostly as the defect began in another form. At the full cutoff and with opposite finite differences, 12 hops' r²SCAN prefactors moved by 0.08 of a decade (root mean square; 20%), but the harmonic approximation itself wasn't tested. Converged again in cells eight times as large, in r²SCAN at the lower cutoff, 61 barriers moved by 0.10 eV (root mean square; 12% of their mean), and most where the defect rearranges the film widely. Nine more had saddles whose filled level lay over r²SCAN's conduction edge or within 0.3 eV of it, and at least four of those ionised. Even with their electrons kept at the defect, the nine fell by 25% on average (17% in HSE06 at those structures), and two by over 75%.", "lab_check": "Nothing that this method gives for defects in this film has been checked against measurements. Against six measured amorphous oxides with Sn or Mg, HSE06's gaps were on average 31% too narrow, and HISS's and DD-PBE0's 12 and 15% off (root mean squares). What follows is of the same method in oxides of In, Ga and Zn alone. We found no measured barrier or rate that is known to be this defect's, so these values are unchecked. Models of films' anneals and transistors' drift that were built on like calculations have missed their tests against measurements.", "cell": {"atoms": "In56 Si4 O92", "side_Å": 12.6, "film's_density_g/cm³": 6.66}, "site": "cell 2, site 125 (In4), an O that was chosen at random, apart from its cell's others", "charges": [{"charge": "+1", "start": {"vacant_O_site_in_the_perfect_film": {"its_metals_(and_how_many_O_each_has)": "In at 2.14 Å (6 O), In at 2.16 Å (6 O), In at 2.19 Å (6 O), In at 2.32 Å (6 O)", "Bader_charge_e": -1.3, "electron's_potential_energy_over_the_mean_at_O_eV": 0.23}, "hydrogen_is": "H on metal", "hydrogen": [{"nearest_O_Å": 2.612, "its_metals": "In at 1.92 Å (5 O), In at 2.07 Å (5 O)", "Bader_charge_e": -0.48}]}, "search": "36 relaxations at neighbouring places, 5 NEBs and 7 saddles", "ionising": "It can give electrons to the conduction band, as it becomes a hydroxyl. In r²SCAN the lowest such way found has its top 1.22 eV over the start. That is only an upper bound, and has no rate, since the band lies well over its true edge at this k-point. That way is lower than any hop that was found at this charge, so in r²SCAN it would probably ionise first.", "hops": [{"hop": "H moves among the metals", "saddles_on_the_way": 1, "H_moves_Å": [3.16], "film's_change": {"furthest_move": "O by 2.04 Å", "move_over_0.5_Å": "2 O", "bonds_broken": "1 In–O", "bonds_made": "2 In–O"}, "saddle": {"its_unstable_mode_moves_most": "H", "hydrogen": [{"nearest_O_Å": 2.3, "its_metals": "In at 1.86 Å (4 O), In at 2.15 Å (5 O)", "Bader_charge_e": -0.39}], "atoms_within_3.5_Å_of_the_moving_H_xyz": "H 0.00 0.00 0.00; In 1.45 -1.07 -0.44; In -1.28 -0.23 -1.71; O -0.20 -2.27 0.30; O 1.03 2.07 0.57; O 0.99 0.19 -2.16; O -1.39 0.29 2.10; In 0.44 1.29 2.37; O -1.57 1.76 -1.47; In 0.51 2.33 -1.51; O -2.84 -0.47 -0.08; In -1.87 -1.77 1.41; O 3.27 -0.19 0.28; O -1.10 -2.16 -2.48", "imaginary_wavenumber_cm⁻¹": 188}, "end": {"hydrogen_is": "H on metal", "hydrogen": [{"nearest_O_Å": 2.388, "its_metals": "In at 1.99 Å (5 O), In at 1.99 Å (5 O), In at 2.13 Å (5 O)", "Bader_charge_e": -0.49}]}, "end_over_the_start_eV": {"r²SCAN": 0.32, "HSE06": 0.24, "DD-PBE0": 0.24, "HISS": 0.19, "HSE06, relaxed": 0.24}, "barrier_eV": {"r²SCAN": 1.92, "HSE06": 1.82, "DD-PBE0": 1.82, "HISS": 1.86}, "barrier's_range_across_methods": {"eV": 0.1, "percent_of_their_mean": 5}, "repeats": [{"method": "Exact exchange with RPA correlation in our DFT code, on r²SCAN's orbitals, with a screening cutoff of 200 eV and at the same k-point and structures. The program warns of so coarse a mesh, but in one InGaZnO₄ cell a 2×2×2 one moved a level and two barriers by under 0.01 eV (about 1% of a barrier).", "barrier_eV": 1.83}], "zero-point_change_eV": 0.01, "rates": {"100 °C": {"prefactor_THz": 39.0, "log10_of_the_rate_per_second": {"r²SCAN": -12.3, "HSE06": -11.0, "DD-PBE0": -11.0, "HISS": -11.6}, "range_in_decades": 1.3, "H's_rate_over_D's": 1.0}, "250 °C": {"prefactor_THz": 45.0, "log10_of_the_rate_per_second": {"r²SCAN": -4.8, "HSE06": -3.9, "DD-PBE0": -3.9, "HISS": -4.3}, "range_in_decades": 0.9, "H's_rate_over_D's": 1.1}, "400 °C": {"prefactor_THz": 49.0, "log10_of_the_rate_per_second": {"r²SCAN": -0.7, "HSE06": 0.1, "DD-PBE0": 0.0, "HISS": -0.3}, "range_in_decades": 0.7, "H's_rate_over_D's": 1.1}}, "notes": ["At the saddle, relaxing in HSE06 led to another structure, with a move of 1.0 Å, so that has no value."]}]}], "note_on_the_runs": "A run of rough relaxations has up to four, with the time of all and the steps of the longest.", "run_times": ["rough r²SCAN relaxations of a search, in our DFT code, 9 runs (152 atoms): 423 to 2,025 s each on 4 vCPUs (AMD EPYC, Intel Xeon).", "rough r²SCAN bands, with their saddles and descents, in our DFT code, 5 runs (152 atoms): 869 to 3,029 s each on 4 vCPUs (AMD EPYC, Intel Xeon).", "r²SCAN saddle search and single point, in our DFT code, 2 runs (152 atoms): 225 to 335 s each on 8 vCPUs (AMD EPYC).", "single points in HSE06, DD-PBE0, HISS, with the search for lower states, in our DFT code, 2 runs (152 atoms): 472 to 1,895 s each on 16 vCPUs (AMD EPYC, Intel Xeon).", "HSE06 saddle search and single point, in our DFT code (152 atoms): 1,860 s on 16 vCPUs (AMD EPYC).", "r²SCAN relaxation and single point, in our DFT code (152 atoms): 247 s on 8 vCPUs (Intel Xeon).", "HSE06 relaxation and single point, in our DFT code (152 atoms): 350 s on 16 vCPUs (AMD EPYC).", "the whole cell's rough r²SCAN force constants, by finite differences, in our DFT code, 2 runs (152 atoms): 2,922 to 2,987 s each on 16 vCPUs (AMD EPYC).", "single point with r²SCAN, then the RPA, in our DFT code, 2 runs (152 atoms): 78 to 79 s each on one H100."]}